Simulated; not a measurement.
{"formula": "Ra2AgF8", "space_group": "Immm", "property": "orbital make-up of the electronic states", "method": {"name": "r²SCAN, with Löwdin's projections of the states", "program": "our DFT code", "known_error": "In our tests on 61 crystals, our DFT code and VASP agreed within 0.05 eV on a centre and 1 point on a share nine times in ten, but another choice of orbitals often changes a share by 10 to 60% of itself, and typically moves a centre by 0.1 eV, or by 0.3 for an early metal's d and 0.7 for a metal's p."}, "notes": ["Our DFT code projects the states on free atoms' orbitals, made orthogonal by Löwdin's method, and our own script averages over energy, so counts and shares are approximate.", "A shell's centre is the mean energy of the middle 80% of its filled states, over all its element's atoms, and its marks are the means around their 10% and 90% points. Its count includes its share of the bonds, so a formally empty shell has one too.", "What a shell has below the lowest energy that is counted, as in the 2s bands of N, O and F, is left out, so its count can be short.", "Energies are from the valence-band top, and states are counted down to −12 eV. A shell may have gaps between its marks, so its centre is a mean and needn't be a level. Weight in a distant band can pull a mark far out, and the centre too.", "The shares of the highest filled and the lowest empty state are means over any states that are degenerate with them. Those within 0.3 eV can differ, since a flatter band nearby can outweigh that state.", "The rest of the states lies in shells that aren't named, such as most elements' outer s, or in no orbital, as between the atoms. Most metals' empty p shells aren't projected on, so their neighbours' counts and shares take in part of that weight.", "The empty d shell of Ra is projected on for the shares, and not for the counts.", "The d shell of Ra is wide enough to take in part of the neighbours' states, so its weight in the filled states can be too high.", "The values leave out spin–orbit coupling.", "The remaining notes are on the crystal's structure and ground state.", "Nearly all the compounds of Ra from which the hull is built are copies of like elements' compounds, so a missing competing phase is likelier than usual.", "Where the moments lie on non-metals, the gap in r²SCAN can be far narrower than a hybrid functional's.", "r²SCAN can choose the wrong magnetic order, or give one to a crystal that really has none."], "caution": "The crystal's structure or ground state is in some doubt; see the notes after the results.", "values": {"filled_shells": {"Ag 4d": {"electrons_per_atom": 8.9, "centre_eV": -3.03, "lower_mark_eV": -5.4, "upper_mark_eV": -0.6}, "F 2p": {"electrons_per_atom": 5.6, "centre_eV": -1.98, "lower_mark_eV": -4.5, "upper_mark_eV": -0.6}}, "shares_within_0.3_eV_of_the_valence_band_top_percent": {"F 2p": 53, "Ag 4d": 43, "the rest": 3}, "shares_within_0.3_eV_of_the_conduction_band_bottom_percent": {"F 2p": 94, "Ra 6d": 3, "the rest": 3}, "shares_of_the_highest_filled_state_percent": {"F 2p": 53, "Ag 4d": 44, "the rest": 3}, "shares_of_the_lowest_empty_state_percent": {"F 2p": 93, "Ra 6d": 3, "the rest": 4}}, "structure": {"cell": {"a": 4.859, "b": 5.335, "c": 13.745}, "sites": [["Ag", "2a", 0, 0, 0], ["Ra", "4i", 0, 0, 0.3282], ["F", "4h", 0, 0.3145, 0.5], ["F", "4j", 0.5, 0, 0.2253], ["F", "8l", 0, 0.2455, 0.1041]], "relaxed_in": "r²SCAN", "starting_structure": "a guess, made by putting other elements into another crystal's structure, with its cell estimated from like compounds, by learned potentials and a fit to DFT's volumes"}, "ground_state": {"method": "r²SCAN", "program": "our DFT code", "energy_above_hull_meV_per_atom": 34, "magnetic_order": "antiferromagnetic", "kind_of_order_is_decided_in_this_method": false}, "notes_on_the_results": {"notes": ["The remaining notes are on the crystal's structure and ground state.", "The magnetic order is undecided, since the lowest states are too close to rank with confidence.", "The gap depends on the order: in r²SCAN and on the same k-points, another state, with a net moment of 1.0 μB per formula unit, has a gap that is 0.18 eV narrower."]}, "run_times": {"this_property": ["Our DFT code, r²SCAN single point with density of states, 2 runs (22 atoms, 147 k-points, 864-point k-mesh for the density of states, spin-polarised): 2.5 to 3.0 min each on 16 vCPUs (Intel Xeon).", "Of these, the runs added for the analysis of the shells (methods run: r²SCAN) used 47 vCPU-minutes.", "Of these, the runs added for the analysis of the band edges (methods run: r²SCAN) used 40 vCPU-minutes.", "A calculation may also rest on runs that weren't added for it."]}}